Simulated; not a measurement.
{"property": "local vibrational modes of a defect", "host": "zinc-blende GaAs", "formula": "GaAs", "defect": "S on a site of As paired with an interstitial H", "symbol": "S_As–H_i", "charge": "0", "space_group_of_the_host": "F-43m", "series": ["Local modes of an interstitial H paired with another defect, in zinc-blende GaAs", "Local modes of S_As–H_i in zinc-blende GaAs, by charge", "Local modes of S_As–H_i(0) across hosts"], "method": "Every value is calculated by DFT, and not measured, in the plane-wave PAW program VASP 6.6.1, and is in the meta-GGA r²SCAN unless it's under another method's name. The cell has 64 sites, on the lattice of r²SCAN in our DFT code, with a shifted 2×2×2 k-mesh, a cutoff of 500 eV and the PAW files As_GW, Ga_d_GW, H_GW and S_GW. Each run began with a rough one in PBEsol. The form and spin that it starts from were the lowest at this charge in HSE06, in a search of many sites, shapes and spins in our DFT code, on an earlier build, in which this charge is stable for some Fermi levels. That leaves out states whose carrier spreads into the host's bands. Such a search misses a lower form in about 4% of cases. r²SCAN relaxed that start, and moved each light atom (H#1 and S#2) by ±0.02 Å along three axes. The other force constants began as the perfect supercell's in r²SCAN, with guessed springs for new bonds. Those that a local mode needs were then calculated, by further moves along it, until at least 95% of it lay along calculated moves. That analysis is by our own code. To compare methods, r²SCAN, the screened hybrid HSE06 and the GGAs PBEsol and RPBE were each set to relax the defect in a cell of 64 sites with one k-point, and to move it there along the highest of those modes, up to three (only the highest of a degenerate set), allowing for a small change in their shape. All keep that one lattice. Each method's own would change its values. A stretch's anharmonic levels solve Schrödinger's equation on r²SCAN's curve along that mode alone. That leaves out its coupling to bends, rotation and the neighbours' own motion, which matters most for H between two atoms or in a strong hydrogen bond. There is no dispersion term, spin–orbit coupling, temperature or zero-point expansion of the lattice.", "lab_check": "For modes of H, r²SCAN passed a check against 43 measured lines, mostly stretches, in Si, Ge, III–V and II–VI compounds and oxides. Taking the anharmonic fundamental where one is given, it was 3.3% off on average and 12% at worst, and its changes between defects in one host were 15% off, with the right sign in all 61 that were over 3%. Ten of those stretches have only a harmonic value, which was 5% too high on average. With the same anharmonic shifts, HSE06 was about 4% off (mostly too high), PBEsol 6% (mostly too low) and RPBE 3%. For modes of heavier atoms, r²SCAN passed a check against 45 measured lines in semiconductors, with none in an oxide. It found no mode for one. Its harmonic values of the rest were 2.0% off on average and 9% at worst, and its changes between defects in one host were 8% off, with the right sign in 269 of the 270 that were over 3%. HSE06 was about 2% off, and PBEsol and RPBE 3 to 4% too low. Over both H and heavier atoms, 45 isotope shifts were 4.6% off. Most of the measured lines were read in abstracts, reviews and tables, and no mode in a gap of the host's bands was among them.", "known_error": "No larger cell was tried in this host. In silicon, a cell of this size with this k-mesh mostly gave wavenumbers up to 3% lower than one of 216 sites, and another structure for H beside Pt or Ag. Harder PAW files at 950 eV changed 115 defects' modes by 0.5% on average and 7% at most. Moving every atom changed three defects' by at most 0.2%. A mode near a band's edge can count as local in one cell and not in another, and one can be missed if it's weakly localised, above all in a gap, or if it lies mostly on a displaced neighbour. Under 1,000 cm⁻¹ HSE06's values, which come from its forces, are now and then rough. ", "definitions": "A local mode here lies outside the perfect crystal's phonon bands (over 1% above their top, or in a gap and 2.5% clear of them), and has at least 30% of its kinetic energy on the light atoms and their neighbours. The defect's other atoms may have modes of their own, which are given apart, and only where they were calculated and lie over 2% above the bands. The point group is that of the atoms within about 3 Å of the defect, to 0.05 Å. Modes that it makes degenerate are given as one, at their mean, since the cell's shape and its k-points can split them, and can lower the point group too. Wavenumbers are harmonic unless they're called anharmonic, and are for each element's commonest isotope. Whether a mode shows in infrared absorption or Raman scattering isn't calculated. A light atom's force constants and own wavenumbers are with every other atom held, along its three principal axes, and aren't lines of a spectrum. Its quartiles are those of the wavenumbers among which its kinetic energy along that axis is shared once all atoms move. Inside the host's bands these are rough, since they rest mostly on the perfect crystal's force constants, and are no sharp lines. A small v is a vacancy.", "structure_in_r²SCAN": {"shape": "One H lies between the sites, with 1 Ga at 1.61 Å. One S lies on a 4-fold site of As, with 3 Ga at 2.39 Å. Those two atoms are 5.02 Å apart.", "point_group": "C3v", "atoms_Å": {"H#1": "0.000 0.000 0.000", "S#2": "2.897 2.898 2.897", "Ga#3": "0.927 0.928 0.927", "Ga#4": "4.267 4.268 1.505", "Ga#5": "4.267 1.506 4.267", "Ga#6": "1.505 4.268 4.267", "As#7": "2.941 -0.016 -0.017", "As#8": "-0.016 2.942 -0.016", "As#9": "-0.017 -0.016 2.941"}, "largest_force_left_eV/Å": 0.005}, "electrons_in_r²SCAN": {"net_spin_μB": 0, "least_gap_within_one_spin_at_the_k_point_eV": 1.68, "energies_of_other_net_spins_above_it_unrelaxed_with_64_sites_and_one_k_point_eV": {"2 μB": 1.66}}, "top_of_the_host's_phonon_bands_in_r²SCAN": "285 cm⁻¹, from the force constants of a perfect cell of 216 sites. Those lack the long-range field of the longest longitudinal optical waves, which may lie higher, or in a gap. Without that field a gap among the optical bands can also close, and a mode in it then isn't listed.", "local_modes": [{"r²SCAN_wavenumber_cm⁻¹": 1728, "degeneracy": 1, "lies": "506% above the host's phonon bands", "motion": "It mainly stretches Ga#3–H#1.", "shares_of_its_kinetic_energy": {"H#1": 0.99}, "moves_for_a_longest_of_1": {"H#1": "-0.58 -0.58 -0.58"}, "changes_of_bonds_with_those_moves": {"H#1–Ga#3": 1.01}, "direction_of_H#1's_move": "0° from a ⟨111⟩ direction", "isotopes_in_r²SCAN": [{"change": "D in place of H at H#1", "wavenumber_cm⁻¹": 1228, "shift_cm⁻¹": -499.3, "ratio_of_H's_to_D's": 1.407}], "anharmonic_in_r²SCAN": {"fundamental_cm⁻¹": 1665, "change_from_the_harmonic_%": -3.6, "first_overtone_cm⁻¹": 3270, "fundamental_with_D_cm⁻¹": 1196, "ratio_of_H's_to_D's": 1.392, "change_in_Ga#3–H#1_in_Å_and_energy_in_eV": ["-0.357 1.250", "-0.178 0.230", "0.000 0.000", "0.178 0.134", "0.357 0.428", "0.535 0.780"], "notes": ["Of the terms that are left out, the neighbours' giving way to its mean pull would by itself lower it by roughly 1%."]}, "by_method_with_64_sites_and_one_k_point_cm⁻¹": {"r²SCAN": 1730, "HSE06": 1702, "PBEsol": 1614, "RPBE": 1617}, "methods'_range_as_%_of_their_mean": 7.0}, {"r²SCAN_wavenumber_cm⁻¹": 754, "degeneracy": 2, "split_in_this_cell_into_cm⁻¹": [755, 754], "lies": "165% above the host's phonon bands", "motion": "H#1 moves across its bond to Ga#3: a bend, or wag.", "shares_of_its_kinetic_energy": {"H#1": 0.99}, "isotopes_in_r²SCAN": [{"change": "D in place of H at H#1", "wavenumber_cm⁻¹": 536, "shift_cm⁻¹": -218.2, "ratio_of_H's_to_D's": 1.407}], "by_method_with_64_sites_and_one_k_point_cm⁻¹": {"r²SCAN": 783, "HSE06": 790, "PBEsol": 741, "RPBE": 760}, "methods'_range_as_%_of_their_mean": 6.3}, {"r²SCAN_wavenumber_cm⁻¹": 297, "degeneracy": 2, "split_in_this_cell_into_cm⁻¹": [297, 296], "lies": "4% above the host's phonon bands, but so near them that the longest longitudinal optical waves, which the cell lacks, may reach it", "shares_of_its_kinetic_energy": {"S#2": 0.46, "Ga#3": 0.09, "As#7": 0.05, "As#9": 0.05, "As#8": 0.04, "Ga#6": 0.04, "Ga#5": 0.04, "Ga#4": 0.04}, "isotopes_in_r²SCAN": [{"change": "³⁴S in place of ³²S at S#2", "wavenumber_cm⁻¹": 294, "shift_cm⁻¹": -2.5}], "by_method_with_64_sites_and_one_k_point_cm⁻¹": {"r²SCAN": 301, "HSE06": 303, "PBEsol": 291, "RPBE": 299}, "methods'_range_as_%_of_their_mean": 4.1}, {"r²SCAN_wavenumber_cm⁻¹": 291, "degeneracy": 2, "split_in_this_cell_into_cm⁻¹": [291, 291], "lies": "2% above the host's phonon bands, but so near them that the longest longitudinal optical waves, which the cell lacks, may reach it", "shares_of_its_kinetic_energy": {"Ga#3": 0.24, "S#2": 0.22, "As#7": 0.11, "As#8": 0.1, "As#9": 0.1}, "isotopes_in_r²SCAN": [{"change": "³⁴S in place of ³²S at S#2", "no_value": "It then mixes with other modes, or no longer counts as local."}]}], "light_atoms_in_r²SCAN": [{"atom": "H#1", "neighbours_Å": {"Ga#3": 1.606}, "principal_axes": [{"axis": "-0.58 -0.58 -0.58", "force_constant_eV/Å²": 10.9, "own_wavenumber_cm⁻¹": 1719, "quartiles_cm⁻¹": [1730, 1730, 1730]}, {"axis": "-0.70 -0.01 0.71", "force_constant_eV/Å²": 2.09, "own_wavenumber_cm⁻¹": 752, "quartiles_cm⁻¹": [750, 750, 750]}, {"axis": "0.41 -0.82 0.40", "force_constant_eV/Å²": 2.09, "own_wavenumber_cm⁻¹": 751, "quartiles_cm⁻¹": [750, 750, 750]}], "harmonic_zero_point_energy_saved_by_D_meV": 58}, {"atom": "S#2", "neighbours_Å": {"Ga#5": 2.386, "Ga#6": 2.386, "Ga#4": 2.386}, "principal_axes": [{"axis": "0.23 -0.79 0.57", "force_constant_eV/Å²": 8.44, "own_wavenumber_cm⁻¹": 268, "quartiles_cm⁻¹": [260, 290, 300]}, {"axis": "0.78 -0.20 -0.59", "force_constant_eV/Å²": 8.44, "own_wavenumber_cm⁻¹": 268, "quartiles_cm⁻¹": [260, 290, 300]}, {"axis": "0.58 0.58 0.58", "force_constant_eV/Å²": 4.55, "own_wavenumber_cm⁻¹": 197, "quartiles_cm⁻¹": [140, 220, 230]}]}], "bonds_by_method_with_64_sites_and_one_k_point_Å": {"H#1–Ga#3": {"r²SCAN": 1.607, "HSE06": 1.615, "PBEsol": 1.631, "RPBE": 1.632}, "mean from S#2 to Ga#5, Ga#6 and Ga#4": {"r²SCAN": 2.384, "HSE06": 2.383, "PBEsol": 2.383, "RPBE": 2.39}}, "host_crystal": {"primitive_cell_Å": ["2.8340 -2.8341 0.0000", "-2.8340 0.0000 -2.8340", "2.8340 2.8341 0.0000"], "supercell_matrices": {"64 sites": [[2, 4, 2], [2, 0, 2], [2, 0, -2]]}}, "run_times": ["r²SCAN relaxation, force constants and local modes, in VASP, in the small cell, on a 2×2×2 k-mesh (65 atoms): 5,944 s on 32 vCPUs (AMD EPYC).", "r²SCAN relaxation and displacements, in VASP, in the small cell (65 atoms): 1,285 s on 16 vCPUs (AMD EPYC).", "HSE06 relaxation and displacements, in VASP, in the small cell (65 atoms): 1,948 s on 32 vCPUs (AMD EPYC).", "PBEsol relaxation and displacements, in VASP, in the small cell (65 atoms): 490 s on 16 vCPUs (AMD EPYC).", "RPBE relaxation and displacements, in VASP, in the small cell (65 atoms): 692 s on 16 vCPUs (Intel Xeon).", "r²SCAN single point at another spin, in VASP, in the small cell (65 atoms): 102 s on 32 vCPUs (Intel Xeon)."]}